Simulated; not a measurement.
{"formula": "Cu3ScTe3", "space_group": "R-3", "property": "orbital make-up of the electronic states", "method": {"name": "r²SCAN, with Löwdin's projections of the states", "program": "our DFT code", "known_error": "In our tests on 61 crystals, our DFT code and VASP agreed within 0.05 eV on a centre and 1 point on a share nine times in ten, but another choice of orbitals often changes a share by 10 to 60% of itself, and typically moves a centre by 0.1 eV, or by 0.3 for an early metal's d and 0.7 for a metal's p."}, "notes": ["Our DFT code projects the states on free atoms' orbitals, made orthogonal by Löwdin's method, and our own script averages over energy, so counts and shares are approximate.", "A shell's centre is the mean energy of the middle 80% of its filled states, over all its element's atoms, and its marks are the means around their 10% and 90% points. Its count includes its share of the bonds, so a formally empty shell has one too.", "Energies are from the valence-band top, and states are counted down to −12 eV, or −17 for Sc 3d, Te 5s and Te 5p. A shell may have gaps between its marks, so its centre is a mean and needn't be a level. Weight in a distant band can pull a mark far out, and the centre too.", "The shares of the highest filled and the lowest empty state are means over any states that are degenerate with them. Those within 0.3 eV can differ, since a flatter band nearby can outweigh that state.", "The rest of the states lies in shells that aren't named, such as most elements' outer s, or in no orbital, as between the atoms. Most metals' empty p shells aren't projected on, so their neighbours' counts and shares take in part of that weight.", "The d shell of Sc is wide enough to take in part of the neighbours' states, so its weight in the filled states can be too high.", "These states are calculated without spin–orbit coupling, which would split Te 5p.", "The remaining notes are on the crystal's structure and ground state.", "r²SCAN puts Cu's and Ag's filled d levels too high, so such a compound's gap is typically 0.6 to 1.1 eV too narrow, and can close.", "With spin–orbit coupling a gap in r²SCAN is usually too narrow, so it needn't be nearer the real one than the gap without."], "structure": {"cell": {"a": 7.267, "c": 20.733}, "sites": [["Sc", "6c", 0, 0, 0.1587], ["Cu", "18f", 0.0251, 0.3668, 0.6296], ["Te", "18f", 0.0103, 0.329, 0.4213]], "relaxed_in": "r²SCAN", "starting_structure": "a guess, made by putting other elements into a known structure and scaling its cell"}, "values": {"filled_shells": {"Sc 3d": {"electrons_per_atom": 1.8, "centre_eV": -2.85, "lower_mark_eV": null, "upper_mark_eV": -1.0}, "Cu 3d": {"electrons_per_atom": 9.8, "centre_eV": -2.83, "lower_mark_eV": -4.1, "upper_mark_eV": -1.7}, "Te 5s": {"electrons_per_atom": 1.8, "centre_eV": -12.15, "lower_mark_eV": -12.7, "upper_mark_eV": -8.9}, "Te 5p": {"electrons_per_atom": 4.7, "centre_eV": -3.74, "lower_mark_eV": -5.8, "upper_mark_eV": -1.1}}, "shares_within_0.3_eV_of_the_valence_band_top_percent": {"Te 5p": 64, "Cu 3d": 25, "Sc 3d": 8, "Te 5s": 1, "the rest": 3}, "shares_within_0.3_eV_of_the_conduction_band_bottom_percent": {"Sc 3d": 78, "Te 5p": 7, "Cu 3d": 4, "Te 5s": 1, "the rest": 10}, "shares_of_the_highest_filled_state_percent": {"Te 5p": 71, "Cu 3d": 23, "Sc 3d": 4, "the rest": 1}, "shares_of_the_lowest_empty_state_percent": {"Sc 3d": 80, "Te 5p": 5, "Cu 3d": 5, "the rest": 10}}, "ground_state": {"method": "r²SCAN", "program": "our DFT code", "energy_above_hull_meV_per_atom": 48, "magnetic_order": "none"}, "notes_on_the_results": {"notes": ["Part of Sc 3d lies far down, among the s bands, which pull its lower mark down to −7.6 eV, so that isn't given as a value."]}, "run_times": {"this_property": ["Our DFT code, r²SCAN single point with density of states (14 atoms, 5×5×5 k-mesh, 9×9×9 k-mesh for the density of states): 30 s on 16 vCPUs (AMD EPYC)."]}}